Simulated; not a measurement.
{"property": "how strain changes a point defect's energies", "host": "orthorhombic Si2N2O", "formula": "Si2N2O", "defect": "an interstitial H", "symbol": "H_i", "method": "Plane-wave PAW DFT, in a supercell of 160 sites with one k-point away from Γ, Gaussian smearing of 0.01 eV and no symmetry, at 0 K and without vibrations, dispersion or spin–orbit coupling. Each charge starts from its own lowest site, structure and spin, which a search of many sites, rebonded shapes and random moves had found in r²SCAN and HSE06, without strain and with an older build. HSE06 relaxed the atoms to 0.005 eV/Å without strain, and to 0.01 at each strain of the series. DD-r²SCAN and r²SCAN each moved the atoms again, without strain. Each method has its own lattice and elastic constants, and its cutoff's middle is 510 eV in HSE06, 570 eV in DD-r²SCAN and 570 eV in r²SCAN. DD-r²SCAN is a dielectric-dependent global hybrid on r²SCAN, whose 31.1% of exact exchange is the inverse of r²SCAN's optical permittivity. Each relaxed cell was searched for lower electronic states. A strained one starts from the unstrained structure and magnetic order, so another form may come lower under strain. Dipoles come from the stress less the perfect supercell's, averaged over the defect's own symmetry. Charged formation energies have Kumagai and Oba's correction, with r²SCAN's static permittivity and its slope in the strain. Their dipoles take the band edge's own slope, in place of the program's estimated offset.", "known_error": "Against measurements, and as a share of their mean size, HSE06 missed the volumes of 12 dopants in Si, Ge, GaAs and diamond by 20% on average, the pressure shifts of 16 levels in Si, Ge, GaAs and InP by 19%, and the traceless dipoles of 6 defects in Si and diamond by 26%, with every clear sign right. Most of those levels' shifts are largely the band's own. No other host was checked, and so no oxide or nitride.", "definitions": "Strain and stress are positive in tension. The conventional cell's a lies along x and its b in the plane of x and y, and tensors are listed as xx, yy, zz, yz, xz and xy. The elastic dipole is minus the formation energy's slope in the strain, with the atoms' chemical potentials fixed. The relaxation volume is that energy's slope in the pressure, where 1 Å³ is 6.24 meV/GPa. It's the crystal's change of volume at a fixed number of sites. An atom's listed neighbours are only its nearest, and may leave out bonds that are over about a tenth longer. A charged defect's values depend on where its electrons go, and have the Fermi level tied to the valence band's top unless they name the conduction band. Where a strain splits either edge, dipoles and slopes take its mean, while the series takes the highest valence state and the lowest conduction one. Under biaxial strain the crystal is a film on the named plane with a free face, and under uniaxial stress a bar along the named direction with free sides, both by linear elasticity. The values hold only for the printed form and its copies under the host's symmetry. Any form on an unlike site or along an unlike bond wasn't strained, though it can lie close in energy and have slopes of the other sign.", "notes": [], "host_crystal": {"space_group": "Cmc2_1", "a_b_c_Å": {"HSE06": [8.887, 5.506, 4.857], "DD-r²SCAN": [8.832, 5.474, 4.829], "r²SCAN": [8.885, 5.501, 4.856]}, "volume_per_atom_Å3": {"HSE06": 11.88, "DD-r²SCAN": 11.67, "r²SCAN": 11.87}, "bulk_modulus_GPa": {"HSE06": 143, "DD-r²SCAN": 147, "r²SCAN": 134}, "elastic_constants_in_HSE06_GPa": {"C11": 337, "C12": 91, "C13": 59, "C22": 260, "C23": 39, "C33": 337, "C44": 143, "C55": 64, "C66": 80}, "band_gap_eV": {"HSE06": 6.59, "DD-r²SCAN": 8.2, "r²SCAN": 5.63}, "gap_under_pressure_meV_per_GPa": {"HSE06": 57.8, "DD-r²SCAN": 63.2, "r²SCAN": 66.4}, "dipole_to_add_per_unit_charge_for_the_conduction_band_in_HSE06_eV": [11.1, 5.8, 9.1, 0.0, 0.0, 0.0]}, "states": [{"charge": 1, "net_spin_μB": 0, "structure_in_HSE06": {"point_group_within_0.1_Å": "1", "in_words": "One H lies between the sites, with 1 N at 1.03 Å.", "nearest_atoms_Å": ["H 0.00 0.00 0.00", "N -0.90 0.43 -0.27"]}, "Bader_charges_and_volumes_in_HSE06": "H +0.43 e and 3.6 Å³; the perfect host's N -2.39 e and 17.4 Å³; the perfect host's O -1.69 e and 17.7 Å³; the perfect host's Si +3.24 e and 3.0 Å³", "elastic_dipole_eV": {"HSE06": [-4.1, -2.4, -2.6, -0.4, 0.4, -0.7], "DD-r²SCAN": [-4.7, -2.8, -2.9, -0.4, 0.4, -0.8], "r²SCAN": [-4.5, -3.1, -2.8, -0.4, 0.4, -0.8]}, "relaxation_volume_Å3": {"HSE06": -3.3, "DD-r²SCAN": -3.6, "r²SCAN": -4.0}, "relaxation_volume_with_the_Fermi_level_at_the_conduction_band_Å3": {"HSE06": 6.0, "DD-r²SCAN": 6.5, "r²SCAN": 6.6}, "slopes_of_the_formation_energy": {"meV_per_%_of_biaxial_strain": {"(0 0 1)": {"HSE06": 58, "DD-r²SCAN": 67, "r²SCAN": 69}}, "meV_per_%_of_strain_under_uniaxial_stress": {"[1 0 0]": {"HSE06": 30, "DD-r²SCAN": 34, "r²SCAN": 32}}}}, {"charge": -1, "net_spin_μB": 0, "structure_in_HSE06": {"point_group_within_0.1_Å": "1", "in_words": "One H lies between the sites, with 1 Si at 1.52 Å. One O has 2 Si at 1.60 to 1.66 Å, and lies 0.50 Å from a site of O, which in the perfect crystal has 2 neighbours at a mean 1.62 Å. The host's other largest moves are Si by 0.38 Å.", "nearest_atoms_Å": ["O -0.42 -0.79 -0.62", "H 0.42 0.79 0.62", "Si 1.06 -0.46 0.06", "Si -1.93 -0.82 -0.10"]}, "Bader_charges_and_volumes_in_HSE06": "H -0.73 e and 10.0 Å³; O -1.69 e and 15.2 Å³", "elastic_dipole_eV": {"HSE06": [9.1, 1.9, 3.8, -0.8, 2.1, 3.6], "DD-r²SCAN": [9.9, 2.4, 4.0, -0.8, 2.2, 3.8], "r²SCAN": [9.7, 3.0, 4.3, -0.8, 2.2, 3.7]}, "relaxation_volume_Å3": {"HSE06": 4.9, "DD-r²SCAN": 5.3, "r²SCAN": 6.2}, "relaxation_volume_with_the_Fermi_level_at_the_conduction_band_Å3": {"HSE06": -4.4, "DD-r²SCAN": -4.9, "r²SCAN": -4.5}, "slopes_of_the_formation_energy": {"meV_per_%_of_biaxial_strain": {"(0 0 1)": {"HSE06": -99, "DD-r²SCAN": -112, "r²SCAN": -116}}, "meV_per_%_of_strain_under_uniaxial_stress": {"[1 0 0]": {"HSE06": -80, "DD-r²SCAN": -86, "r²SCAN": -83}}}}], "levels": [{"transition": "(+1/-1)", "above_the_valence_band_eV": {"HSE06": 3.8, "DD-r²SCAN": 4.72, "r²SCAN": 3.11}, "growth_of_its_distance_from_the_valence_band_meV_per_GPa": {"HSE06": 25, "DD-r²SCAN": 28, "r²SCAN": 32}, "growth_of_its_distance_from_the_conduction_band_meV_per_GPa": {"HSE06": 32, "DD-r²SCAN": 36, "r²SCAN": 35}}], "agreement_of_the_methods": "Each of the defect's volumes and slopes has 3 methods. Of the 10 that aren't close to zero, they agree on every sign, and their range is a median 14% of the largest size. They agree on the order of the charges' volumes.", "series_in_HSE06": {"hydrostatic_pressure": {"volume_change_%": [-1.5, 0.0, 1.5], "pressure_GPa": [2.08, 0.0, -2.21], "band_gap_eV": [6.716, 6.587, 6.467], "charge_+1": {"change_in_formation_energy_meV": [-50, 0, 34], "the_same_at_the_conduction_band_meV": [79, 0, -87], "mean_distance_from_H_to_its_1_nearest_N_Å": [1.032, 1.031, 1.031]}, "charge_-1": {"change_in_formation_energy_meV": [71, 0, -64], "mean_distance_from_H_to_its_1_nearest_Si_Å": [1.52, 1.519, 1.519]}, "(+1/-1)_above_the_valence_band_eV": [3.859, 3.75]}, "biaxial_strain_on_(0 0 1)": {"strain_%": [-2.0, -1.0, 0.0, 1.0, 2.0], "stress_GPa": [-6.86, -3.59, 0.0, 3.87, 7.85], "volume_change_per_unit_strain": 1.71, "band_gap_eV": [6.892, 6.735, 6.587, 6.447, 6.306], "rise_of_the_valence_top_beyond_its_mean_slope_meV": [-27, -7, 0, -6, -22], "charge_+1": {"change_in_formation_energy_meV": [-179, -73, 0, 38, 48], "the_same_at_the_conduction_band_meV": [126, 75, 0, -102, -233], "mean_distance_from_H_to_its_1_nearest_N_Å": [1.032, 1.031, 1.031, 1.031, 1.031]}, "charge_-1": {"change_in_formation_energy_meV": [232, 108, 0, -95, -184], "mean_distance_from_H_to_its_1_nearest_Si_Å": [1.522, 1.521, 1.519, 1.517, 1.514]}}, "uniaxial_stress_along_[1 0 0]": {"strain_%": [-1.0, 0.0, 1.0], "stress_GPa": [-2.97, 0.0, 3.0], "volume_change_per_unit_strain": 0.53, "band_gap_eV": [6.659, 6.587, 6.501], "charge_+1": {"change_in_formation_energy_meV": [-31, 0, 28], "the_same_at_the_conduction_band_meV": [41, 0, -58], "mean_distance_from_H_to_its_1_nearest_N_Å": [1.031, 1.031, 1.031]}, "charge_-1": {"change_in_formation_energy_meV": [77, 0, -83], "mean_distance_from_H_to_its_1_nearest_Si_Å": [1.522, 1.519, 1.517]}}}, "run_times": ["HSE06 relaxation and search for lower states of the perfect supercell, in the DFT code (160 atoms): 24 s on one H200.", "HSE06 relaxation and search for lower states, in the DFT code, 2 runs (161 atoms): 26 to 28 s each on one H200.", "HSE06 relaxations and searches for lower states under strain of the perfect supercell, in the DFT code, 3 runs (160 atoms): 44 to 80 s each on one H200.", "HSE06 relaxations and searches for lower states under strain, in the DFT code, 2 runs (161 atoms): 152 to 159 s each on one H200.", "DD-r²SCAN relaxation and search for lower states of the perfect supercell, in the DFT code (160 atoms): 47 s on one H200.", "DD-r²SCAN relaxation and search for lower states, in the DFT code, 2 runs (161 atoms): 41 to 46 s each on one H200.", "r²SCAN relaxation and search for lower states of the perfect supercell, in the DFT code (160 atoms): 101 s on 8 vCPUs (AMD EPYC).", "r²SCAN relaxation and search for lower states, in the DFT code, 2 runs (161 atoms): 94 to 97 s each on 8 vCPUs (AMD EPYC)."]}